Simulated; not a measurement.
{"series": "Pairs of Zr on a site of Al with a defect on a site of O in α-Al2O3, at the charge -1", "what_changes": "the partner", "about": "These values are gathered from the members' own records, and the series may have further members that aren't given here. A pair of members is compared in the methods that have both. The methods disagree on it if two put it in opposite orders, each by more than any stated margin, and it's otherwise too close to tell if one is within that margin. Signs are counted likewise. A percentage is null where the mean size is within the margin. Agreement between methods doesn't show that they're right.", "quantities": [{"quantity": "the relaxation volume with the Fermi level tied to the valence band's edge, in Å³", "methods_and_checks": ["Plane-wave PAW DFT, from supercells' stresses, with each method on its own lattice. Against measurements, and as a share of their mean size, HSE06 missed the volumes of 12 dopants in Si, Ge, GaAs and diamond by 20% on average, the pressure shifts of 16 levels in Si, Ge, GaAs and InP by 19%, and the traceless dipoles of 6 defects in Si and diamond by 26%, with every clear sign right. Most of those levels' shifts are largely the band's own. No other host was checked, and so no oxide or nitride."], "members": [{"member": "C on a site of O", "HSE06": 17.6, "DD-r²SCAN": 17.6, "r²SCAN": 17.7}, {"member": "F on a site of O", "HSE06": 16.1, "DD-r²SCAN": 15.8, "r²SCAN": 16.1}, {"member": "N on a site of O", "HSE06": 15.0, "DD-r²SCAN": 15.1, "r²SCAN": 15.1}], "agreement": {"margin": 0.7, "all methods": {"on_each_member's_sign": {"agree": 3, "disagree": 0}, "on_each_pair's_order": {"agree": 2, "disagree": 0, "too_close_to_tell": 1}}, "DD-r²SCAN against HSE06": {"on_each_member's_sign": {"agree": 3, "disagree": 0}, "on_each_pair's_order": {"agree": 2, "disagree": 0, "too_close_to_tell": 1}, "mean_difference": -0.0667, "mean_absolute_difference_as_percent_of_the_mean_size": 0.8, "mean_absolute_difference_in_changes_between_members_as_percent_of_their_mean_size": 15.4}, "r²SCAN against HSE06": {"on_each_member's_sign": {"agree": 3, "disagree": 0}, "on_each_pair's_order": {"agree": 3, "disagree": 0}, "mean_difference": 0.0667, "mean_absolute_difference_as_percent_of_the_mean_size": 0.4, "mean_absolute_difference_in_changes_between_members_as_percent_of_their_mean_size": 3.8}}}]}